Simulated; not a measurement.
{"film": "amorphous In–Zn oxide (In:Zn = 2:1)", "defect": "an oxygen vacancy", "series": "Oxygen vacancies in amorphous In–Zn oxide (In:Zn = 2:1), from site to site", "method": "Plane-wave PAW DFT in our DFT code, at the one k-point (¼, ¼, ¼) and at the film's own fixed lattice. r²SCAN found the structures, with the middle of a smooth cutoff at 330 eV in the searches and then at 540 eV. HSE06, DD-PBE0 and HISS are single points at those structures, at 510 eV. DD-PBE0 has 1/ε∞ = 0.246 of exact exchange, by the film's calculated ε∞, and HISS is a double range-separated hybrid. An even number of electrons was relaxed without spin, and then tested for a lower magnetic state in r²SCAN, but in the hybrids only at saddles with a narrow gap. \"HSE06, relaxed\" is no single point, but has each structure converged again in HSE06. At each charge DFT relaxed starting structures about the site, and for a full shell that stayed there a learned potential proposed more. The lowest form at the site was taken, which needn't be the lowest in the cell. Where hops were searched, it then settled, step by step, into any lower minimum that it reaches with its electrons kept, either over less than 0.2 eV or, if that minimum is no hop away, by a way no higher than its lowest hop. Values are for the settled form unless they say otherwise. A vacancy lies at that O site of the perfect film which is left over when all O are matched to those by the least movement, so it can move while trapped electrons stay on some of the same metals. An ionised one often settles at another site, and its main level then includes that move. Annealing, which wasn't done, would let an ionised one find lower sites and the glass close up further about it, and so raise its levels. A hop moves an O or H by over 1.5 Å to another site, or changes what an H is bonded to. It keeps any trapped electrons at every minimum and saddle on its way, and in r²SCAN has a barrier back of at least 0.15 eV. Its barrier is r²SCAN's highest saddle over the start, with no zero-point energy or correction for images. Where it has several, those within 0.1 eV of that one were tested too, and some lower ones, as where its prefactor is large. Its rate adds the waiting time over any of them that lengthens the wait by a quarter or more in some method. An untested one may still be the slowest. A rate is along that one way, and counts no time in any minimum but the start. A hop's end may fall further. A single hop may be undone, so these aren't the activation energies of diffusion. Climbing-image nudged elastic bands (NEBs) ran towards the likeliest neighbouring minima. A saddle was sought at each hump, and any that converged was relaxed down both sides, until saddles, or NEBs with no hump, joined the two ends, or a few rounds had run. The lowest hops found are given, with each sort of end in turn. Rates are from harmonic transition-state theory with quantum modes and no thermal expansion, times Skodje and Truhlar's tunnelling factor for a parabolic barrier. A prefactor is one saddle's rate divided by exp(−barrier/kT), so it includes the zero-point energy, which the barrier leaves out. Every method's rate has r²SCAN's prefactor, in which any other mode within 15 cm⁻¹ of zero counts as 15. The modes are the whole cell's, at the lower cutoff. Structures and charges are r²SCAN's. In, Ga and Zn count as bonded to O within 2.65, 2.35 and 2.5 Å, and to H within 2.45, 2.2 and 2.25. A bond to O is broken or made if it passes that by 0.15 Å on both sides. Coordinates are in Å from the O, the vacant site, the H or the middle of two H.", "film's_making": "The film is modelled by 8 cubic, periodic and stoichiometric cells of 168 atoms, with no surface and no hydrogen of their own. A learned potential cooled each from a melt, at 30 K/ps from 1,900 to 700 K, at no pressure. Most compositions were cooled more slowly, but those like this one then tend to crystallise. r²SCAN relaxed the cells to zero pressure, though a cube keeps a shear stress of about 1 GPa, and aged them: it put a vacancy (neutral, and +2) or a proton at each O, or a hydride beside each metal atom, relaxed, undid that and relaxed again, and kept any form that was over 0.04 eV lower with no O–O or metal–metal bond. A wider search can still find lower ones. A sputtered or ALD film isn't made so, and its structure may differ.", "known_errors": "At 34 sites r²SCAN's search was repeated with twice the effort and another seed. Of their 50 lowest barriers, 37 stayed within 0.05 eV. The rest moved by a median of 24%, and three several-fold, mostly as the defect began in another form. At the full cutoff and with opposite finite differences, 12 hops' r²SCAN prefactors moved by 0.08 of a decade (root mean square; 20%), but the harmonic approximation itself wasn't tested. Converged again in cells eight times as large, in r²SCAN at the lower cutoff, 61 barriers moved by 0.10 eV (root mean square; 12% of their mean), and most where the defect rearranges the film widely. Nine more had saddles whose filled level lay over r²SCAN's conduction edge or within 0.3 eV of it, and at least four of those ionised. Even with their electrons kept at the defect, the nine fell by 25% on average (17% in HSE06 at those structures), and two by over 75%. At the same structures, 31 r²SCAN barriers differed in VASP by 0.05 eV (root mean square; 6%). Against the RPA at the same structures, 36 barriers of defects with H were on average 12% lower in r²SCAN, and 7 to 8% in HSE06 and DD-PBE0, while HISS's scattered by 12%. For 24 of bare vacancies, the root mean square difference was 5% in HSE06 and DD-PBE0, 10% in r²SCAN and 14% in HISS. ", "lab_check": "We found no measured barrier or rate that is known to be this defect's, so these values are unchecked. Models of films' anneals and transistors' drift that were built on like calculations have missed their tests against measurements.", "cell": {"atoms": "In48 Zn24 O96", "side_Å": 13.03, "film's_density_g/cm³": 6.48}, "site": "cell 3, site 156 (In3Zn), an O that was chosen at random, apart from its cell's others, but its defect then led to a lower form of the cell, in which it needn't be a typical one", "charges": [{"charge": "+2", "start": {"vacant_O_site_in_the_perfect_film,_which_isn't_the_chosen_one": {"its_metals_(and_how_many_O_each_has)": "In at 2.16 Å (5 O), In at 2.18 Å (5 O), In at 2.27 Å (6 O), In at 2.31 Å (5 O)", "Bader_charge_e": -1.29, "electron's_potential_energy_over_the_mean_at_O_eV": 0.15}}, "search": "19 relaxations at neighbouring places, 37 NEBs and 37 saddles", "hops": [{"hop": "the vacancy moves", "saddles_on_the_way": 2, "at_the_highest": "a rearrangement on the way", "film's_change": {"furthest_move": "O by 2.10 Å", "move_over_0.5_Å": "6 O, 1 In and 2 Zn", "bonds_broken": "2 In–O and 5 Zn–O", "bonds_made": "6 In–O and 4 Zn–O"}, "saddle": {"its_unstable_mode_moves_most": "Zn", "moving_O's_metals": "Zn at 1.93 Å (4 O), In at 2.01 Å (4 O), In at 2.30 Å (5 O)", "atoms_within_3.5_Å_of_the_moving_O_xyz": "O 0.00 0.00 0.00; Zn 1.08 -1.45 -0.68; In 0.63 1.84 -0.49; In -1.89 -0.84 -1.00; Zn 0.79 -0.05 2.39; O -0.66 -2.52 -0.76; O -2.82 0.41 0.49; O -0.40 1.54 2.47; O -0.65 -1.39 2.60; Zn -0.48 -2.84 1.28; O 1.86 -1.04 -2.35; O 1.49 -2.65 0.90; O -0.86 3.22 -0.10; In -2.19 0.24 2.60; O 1.49 2.06 -2.29", "imaginary_wavenumber_cm⁻¹": 74}, "end": {"metals_about_the_emptied_site": "InZn3"}, "end_over_the_start_eV": {"r²SCAN": 0.51, "HSE06": 0.72, "DD-PBE0": 0.71, "HISS": 0.93, "HSE06, relaxed": 0.73}, "barrier_eV": {"r²SCAN": 0.7, "HSE06": 0.93, "DD-PBE0": 0.92, "HISS": 1.15, "HSE06, relaxed": 0.94}, "barrier's_range_across_methods": {"eV": 0.45, "percent_of_their_mean": 48}, "zero-point_change_eV": -0.08, "other_saddles_that_slow_it": [{"over_r²SCAN's_highest_eV": {"r²SCAN": -0.18, "HSE06": -0.27, "DD-PBE0": -0.26, "HISS": -0.33}, "imaginary_wavenumber_cm⁻¹": 83, "zero-point_change_eV": -0.06, "prefactor_THz": {"100 °C": 14.0, "250 °C": 11.0, "400 °C": 10.0}}], "rates": {"100 °C": {"prefactor_THz": 91.0, "log10_of_the_rate_per_second": {"r²SCAN": 4.5, "HSE06": 1.4, "DD-PBE0": 1.6, "HISS": -1.5, "HSE06, relaxed": 1.3}, "range_in_decades": 6.0}, "250 °C": {"prefactor_THz": 70.0, "log10_of_the_rate_per_second": {"r²SCAN": 7.1, "HSE06": 4.9, "DD-PBE0": 5.0, "HISS": 2.8, "HSE06, relaxed": 4.8}, "range_in_decades": 4.3}, "400 °C": {"prefactor_THz": 63.0, "log10_of_the_rate_per_second": {"r²SCAN": 8.5, "HSE06": 6.8, "DD-PBE0": 6.9, "HISS": 5.2, "HSE06, relaxed": 6.7}, "range_in_decades": 3.2}}, "notes": ["Its rates count the other saddle given too, while the barrier and the prefactor beside them are those of r²SCAN's highest alone. A height over it is from single points at both saddles, as the search left them, with spin tested only at a narrow gap. Relaxed HSE06 takes HSE06's."]}, {"hop": "the vacancy moves", "saddles_on_the_way": 4, "film's_change": {"furthest_move": "O by 3.34 Å", "move_over_0.5_Å": "7 O, 1 In and 4 Zn", "bonds_broken": "3 In–O and 5 Zn–O", "bonds_made": "11 In–O and 4 Zn–O"}, "saddle": {"its_unstable_mode_moves_most": "O", "moving_O's_metals": "In at 2.04 Å (5 O), In at 2.12 Å (5 O)", "atoms_within_3.5_Å_of_the_moving_O_xyz": "O 0.00 0.00 0.00; In -1.84 0.08 -0.86; In 0.89 0.26 1.91; O 2.63 0.51 0.82; O -2.88 1.02 0.77; O -0.56 1.44 2.81; In 2.36 2.13 -0.43; In 3.00 -1.06 -0.57; O -2.67 -1.84 -0.17; O 1.93 -1.02 -2.51; O -2.03 -1.02 -2.66", "imaginary_wavenumber_cm⁻¹": 69}, "end": {"metals_about_the_emptied_site": "In2Zn"}, "end_over_the_start_eV": {"r²SCAN": -0.14, "HSE06": 0.01, "DD-PBE0": 0.0, "HISS": 0.12, "HSE06, relaxed": 0.0}, "barrier_eV": {"r²SCAN": 0.75, "HSE06": 0.94, "DD-PBE0": 0.93, "HISS": 1.16, "HSE06, relaxed": 0.95}, "barrier's_range_across_methods": {"eV": 0.41, "percent_of_their_mean": 43}, "zero-point_change_eV": -0.08, "rates": {"100 °C": {"prefactor_THz": 120.0, "log10_of_the_rate_per_second": {"r²SCAN": 3.9, "HSE06": 1.4, "DD-PBE0": 1.5, "HISS": -1.6, "HSE06, relaxed": 1.2}, "range_in_decades": 5.5}, "250 °C": {"prefactor_THz": 91.0, "log10_of_the_rate_per_second": {"r²SCAN": 6.7, "HSE06": 4.9, "DD-PBE0": 5.0, "HISS": 2.8, "HSE06, relaxed": 4.8}, "range_in_decades": 3.9}, "400 °C": {"prefactor_THz": 82.0, "log10_of_the_rate_per_second": {"r²SCAN": 8.3, "HSE06": 6.9, "DD-PBE0": 7.0, "HISS": 5.2, "HSE06, relaxed": 6.8}, "range_in_decades": 3.1}}}, {"hop": "the vacancy moves", "saddles_on_the_way": 2, "film's_change": {"furthest_move": "O by 3.09 Å", "move_over_0.5_Å": "7 O, 2 In and 1 Zn", "bonds_broken": "6 In–O and 5 Zn–O", "bonds_made": "9 In–O and 3 Zn–O"}, "saddle": {"its_unstable_mode_moves_most": "O", "moving_O's_metals": "In at 2.02 Å (5 O), In at 2.10 Å (5 O), Zn at 2.41 Å (5 O)", "atoms_within_3.5_Å_of_the_moving_O_xyz": "O 0.00 0.00 0.00; In 1.25 -1.19 1.06; In 0.74 1.00 -1.69; Zn -2.18 0.86 -0.55; O -0.79 2.26 -0.87; Zn -1.39 -2.22 -0.52; O -2.58 -0.86 0.18; In -0.54 2.48 1.39; O -0.52 -2.60 1.23; O 2.94 0.20 1.03; O 1.99 -0.57 -2.35; Zn -2.42 -0.14 2.01; O -2.52 1.74 1.32", "imaginary_wavenumber_cm⁻¹": 130}, "end": {"metals_about_the_emptied_site": "In3Zn"}, "end_over_the_start_eV": {"r²SCAN": 0.11, "HSE06": 0.28, "DD-PBE0": 0.27, "HISS": 0.52, "HSE06, relaxed": 0.28}, "barrier_eV": {"r²SCAN": 1.05, "HSE06": 1.21, "DD-PBE0": 1.2, "HISS": 1.43, "HSE06, relaxed": 1.21}, "barrier's_range_across_methods": {"eV": 0.38, "percent_of_their_mean": 31}, "zero-point_change_eV": -0.06, "rates": {"100 °C": {"prefactor_THz": 38.0, "log10_of_the_rate_per_second": {"r²SCAN": -0.6, "HSE06": -2.8, "DD-PBE0": -2.7, "HISS": -5.8, "HSE06, relaxed": -2.8}, "range_in_decades": 5.2}, "250 °C": {"prefactor_THz": 31.0, "log10_of_the_rate_per_second": {"r²SCAN": 3.4, "HSE06": 1.8, "DD-PBE0": 1.9, "HISS": -0.3, "HSE06, relaxed": 1.8}, "range_in_decades": 3.7}, "400 °C": {"prefactor_THz": 28.0, "log10_of_the_rate_per_second": {"r²SCAN": 5.6, "HSE06": 4.4, "DD-PBE0": 4.4, "HISS": 2.7, "HSE06, relaxed": 4.4}, "range_in_decades": 2.9}}}]}, {"charge": "0", "start": {"vacant_O_site_in_the_perfect_film": {"its_metals_(and_how_many_O_each_has)": "In at 2.09 Å (5 O), Zn at 2.19 Å (5 O), In at 2.19 Å (5 O), In at 2.19 Å (6 O)", "Bader_charge_e": -1.29, "electron's_potential_energy_over_the_mean_at_O_eV": -0.19}, "trapped_electrons": {"of_the_highest_filled_level": "In with 4 O has 26% (and gains 0.77 e), In with 5 O has 8% (and gains 0.24 e)", "closest_of_those_metals": "In–In at 3.30 Å, against 3.58 in the perfect film"}}, "search": "14 relaxations at neighbouring places, 12 NEBs and 12 saddles", "ionising": "It can give electrons to the conduction band. In r²SCAN the lowest such way found has its top 0.08 eV over the start. That is only an upper bound, and has no rate, since the band lies well over its true edge at this k-point.", "hops": "None with a converged saddle and its electrons trapped all the way was found within about 3.5 eV, which doesn't show that there is none."}], "note_on_the_runs": "A run of rough relaxations has up to four, with the time of all and the steps of the longest.", "run_times": ["rough r²SCAN relaxations of a search, in our DFT code, 11 runs (167 atoms): 107 to 473 s each on 8 vCPUs (AMD EPYC).", "rough r²SCAN bands, with their saddles and descents, in our DFT code, 49 runs (167 atoms): 98 to 1,562 s each on 8 vCPUs (AMD EPYC, Intel Xeon).", "r²SCAN saddle search and single point, in our DFT code, 4 runs (167 atoms): 297 to 517 s each on 8 vCPUs (AMD EPYC).", "single points in HSE06, DD-PBE0, HISS, with the search for lower states, in our DFT code, 6 runs (167 atoms): 36 to 53 s each on one H200.", "HSE06 saddle search and single point, in our DFT code, 3 runs (167 atoms): 28 to 35 s each on one H200.", "r²SCAN relaxation and single point, in our DFT code, 3 runs (167 atoms): 259 to 289 s each on 8 vCPUs (AMD EPYC).", "HSE06 relaxation and single point, in our DFT code, 3 runs (167 atoms): 24 to 26 s each on one H200.", "the whole cell's rough r²SCAN force constants, by finite differences, in our DFT code, 4 runs (167 atoms): 166 to 227 s each on one H200.", "the whole cell's rough r²SCAN force constants, by finite differences, in our DFT code (167 atoms): 214 s on one H100.", "single points in r²SCAN, HSE06, DD-PBE0, HISS, with the search for lower states, in our DFT code, 2 runs (167 atoms): 66 to 81 s each on one H100."]}